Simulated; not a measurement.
{"formula": "FrTl(SO4)2", "space_group": "R-3", "property": "effective masses", "method": {"name": "r²SCAN without spin–orbit coupling or phonons, as the bare bands' conductivity masses, averaged over each edge's carriers at 300 K", "program": "The DFT code and BoltzTraP2 26.3.1"}, "notes": ["A carrier's mass is the harmonic mean over directions.", "The distance to the next band is the least at one k-point, among the states within 0.1 eV of the edge.", "A density-of-states mass gives the effective density of states at 300 K, and can lie under the conductivity mass where a band isn't parabolic.", "Spin–orbit coupling on its heavy atoms can change the masses markedly.", "Coordinates of k are in the reciprocal axes of the conventional cell.", "The remaining notes are on the crystal's structure and ground state.", "Nearly all the compounds of Fr from which the hull is built are copies of like elements' compounds, so a missing competing phase is likelier than usual.", "The gap in r²SCAN is typically 20 to 30% too narrow, by our tests."], "caution": "Some of these results are doubtful; see the notes after them.", "structure": {"cell": {"a": 5.034, "c": 27.426}, "sites": [["Fr", "3a", 0, 0, 0], ["Tl", "3b", 0, 0, 0.5], ["S", "6c", 0, 0, 0.2334], ["O", "6c", 0, 0, 0.2864], ["O", "18f", 0.0051, 0.2819, 0.2151]], "relaxed_in": "r²SCAN", "starting_structure": "a guess, made by putting other elements into another crystal's structure, with its cell estimated from like compounds, by learned potentials and a fit to DFT's volumes"}, "values": {"electron_mass_mₑ": 1.7, "electron_masses_by_direction_mₑ": {"in the ab plane": 1.5, "along c": 2.5}, "electron_density_of_states_mass_mₑ": 1.5, "effective_density_of_conduction_states_at_300_K_per_cm3": 4.6e+19, "conduction_bottom_at": "Γ", "distance_to_the_next_conduction_band_eV": 3.6, "hole_mass_mₑ": 5.8, "hole_masses_by_direction_mₑ": {"in the ab plane": 5.7, "along c": 6.2}, "hole_density_of_states_mass_mₑ": 12, "effective_density_of_valence_states_at_300_K_per_cm3": 1.1e+21, "valence_top_at": "zone-boundary point k = (0, 0, 1.5)", "distance_to_the_next_valence_band_eV": 0.0}, "ground_state": {"method": "r²SCAN", "program": "dft", "energy_above_hull_meV_per_atom": 0, "magnetic_order": "none"}, "notes_on_the_results": {"notes": ["Two bands meet at the valence top, to within 5 meV."], "on_the_method": {"known_error": "We have no test on bands as narrow as its holes', whose masses depend strongly on the functional, and whose real carriers often hop as small polarons, while in our tests the electrons' masses of 12 semiconductors were 8% off HSE06's."}}, "run_times": {"this_property": ["r²SCAN single point with band energies (12 atoms, 49 k-points, bands at 46 k-points): 15 s on 4 vCPUs (Intel Xeon).", "r²SCAN single point with band energies, 4 runs (12 atoms, 49 k-points): from 8 s (bands at 320 k-points) to 16 s (bands at 293 k-points) on 16 vCPUs, summing to 48 s.", "BoltzTraP2, band interpolation and Boltzmann transport (12 atoms, 7 bands, 457 irreducible k-points): 8 s on 4 vCPUs (AMD EPYC).", "Together these used 14 vCPU-minutes."]}}